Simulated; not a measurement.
{"material": "P6₃/mmc WSe₂(0001) on R-3m CuAlO₂(01-12)", "family": "junctions of semiconductors and insulators", "design": {"substrate": "CuAlO2", "film": "WSe2", "fit": 1}, "method": "One abrupt interface between two stoichiometric slabs in vacuum, at 0 K, with the film strained to the substrate. Indices are on the axes of each space group's standard setting. Each crystal was relaxed beforehand in r²SCAN+rVV10 in VASP. The learned potential PET-MAD ranked its faces and endings, and with D3 chose the arrangement, and but for magnetic metals and some other magnets set the film's thinning and inner displacements and each slab's far face, which DFT holds as they are. r²SCAN+rVV10 in our DFT code (PAW, 480 eV, dipole correction) relaxed up to 6 Å on each side of the interface, and the same atoms of each slab alone, for up to three pairs of endings. The values are those of the pair with the highest work of separation less the cost of its two cuts, which is the potential's less what the bare slabs gain in DFT. Band edges are those of the unstrained bulk crystals in HSE06, plus any spin–orbit shift from r²SCAN in VASP, lined up by the atoms' potentials in each slab's middle, and followed to the interface along any field there.", "check_against_measurements": {"summary": "The valence offsets were compared with published measurements on 103 pairs, whatever face was measured, and the conduction offsets on 40, many of them derived from measured gaps. They were 0.91 and 0.93 eV off (root mean square). Half of the valence offsets were within 0.38 eV, but 19 missed by over 1 eV, and the worst by 3.9 eV. Sorted afterwards, those with a face that is said to be made neutral by a partly filled plane, or with a warning of a field, did no better than predicting no change, and those with a gap of over 6 eV were about 1.2 eV off. The work and the dipole are unchecked. About a fifth of the library was added after this comparison: most of its magnets, ordered alloys and semimetals, every crystal of over 24 atoms, and those with Pr, Nd or a noble gas.", "properties": {"valence offset": {"bar": "missed, with a mean error in a change of 0.92 eV, against a bar of 0.35 and 1.76 for predicting no change", "least_change_taken_as_resolved": "0.95 eV"}, "conduction offset": {"bar": "missed, with a mean error in a change of 0.70 eV, against a bar of 0.35 and 1.42 for predicting no change", "least_change_taken_as_resolved": "0.95 eV"}}}, "known_limit": "Our DFT code often warns that a k-mesh, which is shifted off Γ, lacks the crystal's symmetry. For 107 bulk crystals with that warning, the HSE06 gaps were within 0.1 eV of VASP's. Its effect on the slabs is untested.", "warnings": ["Nothing tests how far the two crystals would react in time, or whether this interface could be grown. Other faces, endings or oxygen contents can give very different values."], "caution": "Some of these results are doubtful; see the notes after them.", "substrate": {"formula": "CuAlO2", "space_group": "R-3m", "lattice_lengths_A": [2.834, 2.834, 16.945], "face": "(01-12)", "cells_in_the_ending": 1, "outer_planes_before_relaxing": "O, CuAl at 0.5 Å, O at 1.0 Å, O at 2.4 Å", "on_the_relaxed_bare_face": "each element's outermost atom lies at a depth of 0.0 Å for O, 0.5 Å for Cu and 0.6 Å for Al", "hse06_gap_eV": 3.5, "r2scan_rvv10_gap_without_spin_orbit_coupling_eV": 2.24, "spin_orbit_coupling_included": true, "bare_ionisation_energy_eV": 5.93, "bare_electron_affinity_eV": 2.43}, "film": {"formula": "WSe2", "space_group": "P6_3/mmc", "lattice_lengths_A": [3.299, 3.299, 13.083], "face": "(0001)", "cells_in_the_ending": 1, "outer_planes_before_relaxing": "Se, W at 1.7 Å", "on_the_relaxed_bare_face": "each element's outermost atom lies at a depth of 0.0 Å for Se and 1.7 Å for W", "note": "The lattice lengths are the unstrained crystal's, and the bare levels the strained film's.", "hse06_gap_eV": 1.42, "r2scan_rvv10_gap_without_spin_orbit_coupling_eV": 1.12, "spin_orbit_coupling_included": true, "bare_ionisation_energy_eV": 5.14, "bare_electron_affinity_eV": 3.73}, "fit": "7 cells of WSe₂(0001) on 4 of CuAlO₂(01-12), with [1-100] along [2-1-10], in 66.7 Å² and 212 atoms; the film is strained by +1.8% and −0.8% in the plane and +0.1% along its normal", "values": {"valence_offset_eV": 0.68, "conduction_offset_eV": -1.4, "work_of_separation_J_per_m2": 0.46, "shortest_distance_across_A": 3.07, "interface_dipole_eV": -0.11, "alignment": "straddling (type I), with the lower conduction edge in WSe₂ and the higher valence edge in WSe₂"}, "standard_errors": {}, "definitions": {"valence_offset_eV": "The film's valence edge less the substrate's.", "conduction_offset_eV": "The film's conduction edge less the substrate's.", "work_of_separation_J_per_m2": "The energy to part the interface into two relaxed slabs, with the film still strained.", "shortest_distance_across_A": "The shortest distance between an atom of the substrate and one of the film.", "interface_dipole_eV": "How far joining raises the film's levels against the substrate's, from where a common vacuum level puts them."}, "search": ["the learned potential PET-MAD, with D3's dispersion, relaxed 32 placings, and has a work of separation of 0.45 J/m² for this one", "CuAlO₂ ends, before relaxing and in one cell of its face, in O, CuAl at 0.5 Å, O at 1.0 Å, O at 2.4 Å", "WSe₂ ends, before relaxing and in one cell of its face, in Se, W at 1.7 Å"], "other_endings": [], "bonding": "shortest distance across 3.07 Å (Se–O, the film's atom first); contacts within 1.17 times their covalent radii and 0.7 Å of both atoms' shortest: none", "structure": {"cell_A": [[-5.669, 0.0, 0.0], [-2.834, -11.761, 0.0], [0.0, 0.0, 57.6]], "symbols": "O Cu Al O O Cu Al O O Cu Al O O Cu Al O O Cu Al O O Cu Al O O Cu Al O O Cu Al O O Cu Al O O Cu Al O O Cu Al O O Cu Al O O Cu Al O O Cu Al O O Cu Al O O Cu Al O O Cu Al O O Cu Al O O Cu Al O O Cu Al O O Cu Al O O Cu Al O O Cu Al O O Cu Al O O Cu Al O O Cu Al O O Cu Al O O Cu Al O O Cu Al O O Cu Al O O Cu Al O O Cu Al O Se W Se Se W Se Se W Se Se W Se Se W Se Se W Se Se W Se Se W Se Se W Se Se W Se Se W Se Se W Se Se W Se Se W Se Se W Se Se W Se Se W Se Se W Se Se W Se Se W Se Se W Se Se W Se Se W Se Se W Se Se W Se Se W Se Se W Se Se W Se", "substrate_atoms": 128, "positions_from_the_learned_potential_A": [[-4.25, -3.06, 7.23], [-4.25, -4.85, 7.72], [-5.67, -2.09, 7.8], [-4.25, -0.79, 8.14], [-5.67, -2.34, 9.63], [-5.67, -4.13, 10.1], [-4.25, -1.17, 10.07], [-5.67, -0.03, 10.58], [-4.25, -1.63, 11.93], [-4.25, -3.42, 12.44], [-5.67, -0.47, 12.44], [-4.25, -5.2, 12.96], [-5.67, -0.94, 14.28], [-5.67, -2.73, 14.79], [-4.25, -5.67, 14.79], [-5.67, -4.52, 15.31], [-4.25, -0.26, 16.63], [-4.25, -2.05, 17.15], [-5.67, -4.99, 17.15], [-4.25, -3.84, 17.67], [-5.67, -5.46, 18.99], [-5.67, -1.37, 19.51], [-4.25, -4.31, 19.51], [-5.67, -3.16, 20.02], [-4.25, -4.75, 21.37], [-4.25, -0.65, 21.86], [-5.67, -3.6, 21.87], [-4.25, -2.44, 22.32], [-5.67, -3.98, 23.8], [-5.67, -5.8, 24.24], [-4.25, -2.71, 24.17], [-5.67, -1.7, 24.68], [-1.42, -3.06, 7.23], [-1.42, -4.85, 7.72], [-2.83, -2.09, 7.8], [-1.42, -0.79, 8.14], [-2.84, -2.34, 9.63], [-2.83, -4.13, 10.1], [-1.42, -1.17, 10.07], [-2.83, -0.03, 10.58], [-1.42, -1.63, 11.93], [-1.42, -3.42, 12.44], [-2.83, -0.47, 12.44], [-1.42, -5.2, 12.96], [-2.83, -0.94, 14.28], [-2.83, -2.73, 14.79], [-1.42, -5.67, 14.79], [-2.83, -4.52, 15.31], [-1.42, -0.26, 16.63], [-1.42, -2.05, 17.15], [-2.83, -4.99, 17.15], [-1.42, -3.84, 17.67], [-2.83, -5.46, 18.99], [-2.83, -1.37, 19.51], [-1.42, -4.31, 19.51], [-2.84, -3.16, 20.02], [-1.42, -4.75, 21.37], [-1.42, -0.65, 21.85], [-2.84, -3.6, 21.87], [-1.42, -2.44, 22.31], [-2.83, -3.98, 23.8], [-2.83, -5.79, 24.24], [-1.42, -2.69, 24.14], [-2.83, -1.7, 24.67], [-4.25, -8.94, 7.23], [-4.25, -10.73, 7.72], [-5.67, -7.97, 7.8], [-4.25, -6.67, 8.14], [-5.67, -8.22, 9.63], [-5.67, -10.01, 10.1], [-4.25, -7.05, 10.07], [-5.67, -5.91, 10.58], [-4.25, -7.51, 11.93], [-4.25, -9.3, 12.44], [-5.67, -6.36, 12.44], [-4.25, -11.08, 12.96], [-5.67, -6.82, 14.28], [-5.67, -8.61, 14.79], [-4.25, -11.55, 14.79], [-5.67, -10.4, 15.31], [-4.25, -6.14, 16.63], [-4.25, -7.93, 17.15], [-5.67, -10.87, 17.15], [-4.25, -9.72, 17.67], [-5.67, -11.34, 18.99], [-5.67, -7.25, 19.51], [-4.25, -10.19, 19.51], [-5.67, -9.04, 20.02], [-4.25, -10.63, 21.37], [-4.25, -6.53, 21.86], [-5.67, -9.48, 21.87], [-4.25, -8.32, 22.32], [-5.67, -9.86, 23.8], [-5.68, -11.67, 24.24], [-4.25, -8.59, 24.16], [-5.66, -7.59, 24.68], [-7.09, -8.94, 7.23], [-7.09, -10.73, 7.72], [-2.83, -7.97, 7.8], [-7.09, -6.67, 8.14], [-2.84, -8.22, 9.63], [-2.83, -10.01, 10.1], [-7.09, -7.05, 10.07], [-2.83, -5.91, 10.58], [-7.09, -7.51, 11.93], [-7.09, -9.3, 12.44], [-2.83, -6.36, 12.44], [-7.09, -11.08, 12.96], [-2.83, -6.82, 14.28], [-2.83, -8.61, 14.79], [-7.09, -11.55, 14.79], [-2.83, -10.4, 15.31], [-7.09, -6.14, 16.63], [-7.09, -7.93, 17.15], [-2.83, -10.87, 17.15], [-7.09, -9.72, 17.67], [-2.83, -11.34, 18.99], [-2.83, -7.25, 19.51], [-7.09, -10.19, 19.51], [-2.83, -9.04, 20.02], [-7.09, -10.63, 21.37], [-7.09, -6.53, 21.86], [-2.84, -9.48, 21.87], [-7.08, -8.32, 22.31], [-2.83, -9.86, 23.8], [-2.82, -11.67, 24.24], [-7.08, -8.57, 24.14], [-2.84, -7.58, 24.67], [-2.4, -3.01, 50.37], [-3.34, -1.33, 48.71], [-2.4, -3.01, 47.05], [-3.33, -1.34, 43.74], [-2.39, -3.02, 42.08], [-3.33, -1.34, 40.42], [-2.39, -3.01, 37.19], [-3.32, -1.33, 35.53], [-2.39, -3.01, 33.87], [-1.44, -1.32, 30.67], [-6.18, -3.01, 29.02], [-1.44, -1.31, 27.39], [-5.23, -4.69, 50.37], [-6.17, -3.01, 48.71], [-5.24, -4.69, 47.05], [-6.16, -3.02, 43.74], [-5.23, -4.7, 42.08], [-6.16, -3.02, 40.42], [-5.22, -4.69, 37.19], [-6.16, -3.01, 35.53], [-5.22, -4.69, 33.87], [-4.28, -3.01, 30.67], [-3.34, -4.69, 29.02], [-4.27, -3.01, 27.37], [-5.23, -8.05, 50.37], [-6.17, -6.37, 48.71], [-5.24, -8.05, 47.05], [-6.16, -6.38, 43.74], [-5.23, -8.06, 42.08], [-6.16, -6.38, 40.42], [-5.22, -8.05, 37.19], [-6.16, -6.37, 35.53], [-5.22, -8.05, 33.87], [-4.28, -6.36, 30.67], [-3.35, -8.04, 29.02], [-4.27, -6.36, 27.37], [-2.4, -6.37, 50.37], [-3.34, -4.69, 48.71], [-2.4, -6.37, 47.05], [-3.33, -4.7, 43.74], [-2.39, -6.38, 42.08], [-3.33, -4.7, 40.42], [-2.39, -6.37, 37.19], [-3.32, -4.69, 35.53], [-2.39, -6.37, 33.87], [-1.44, -4.69, 30.67], [-6.17, -6.36, 29.02], [-1.45, -4.69, 27.35], [-5.23, -11.41, 50.37], [-6.17, -9.73, 48.71], [-5.24, -11.41, 47.05], [-6.16, -9.74, 43.74], [-5.23, -11.42, 42.08], [-6.16, -9.74, 40.42], [-5.22, -11.41, 37.19], [-6.16, -9.73, 35.53], [-5.22, -11.41, 33.87], [-4.28, -9.73, 30.67], [-3.34, -11.4, 29.02], [-4.28, -9.72, 27.35], [-2.4, -9.73, 50.37], [-3.34, -8.05, 48.71], [-2.4, -9.73, 47.05], [-3.33, -8.06, 43.74], [-2.39, -9.74, 42.08], [-3.33, -8.06, 40.42], [-2.39, -9.73, 37.19], [-3.32, -8.05, 35.53], [-2.39, -9.73, 33.87], [-7.11, -8.05, 30.67], [-6.18, -9.74, 29.02], [-7.11, -8.06, 27.39], [-5.23, -1.33, 50.37], [-3.34, -11.41, 48.71], [-5.24, -1.33, 47.05], [-3.33, -11.42, 43.74], [-5.23, -1.34, 42.08], [-3.33, -11.42, 40.42], [-5.22, -1.33, 37.19], [-3.32, -11.41, 35.53], [-5.22, -1.33, 33.87], [-7.11, -11.41, 30.67], [-3.34, -1.32, 29.02], [-7.11, -11.41, 27.35]], "relaxed_positions_A": [[-4.25, -3.06, 7.23], [-4.25, -4.85, 7.72], [-5.67, -2.09, 7.8], [-4.25, -0.79, 8.14], [-5.67, -2.34, 9.63], [-5.67, -4.13, 10.1], [-4.25, -1.17, 10.07], [-5.67, -0.03, 10.58], [-4.25, -1.63, 11.93], [-4.25, -3.42, 12.44], [-5.67, -0.47, 12.44], [-4.25, -5.2, 12.96], [-5.67, -0.94, 14.28], [-5.67, -2.73, 14.79], [-4.25, -5.67, 14.79], [-5.67, -4.52, 15.31], [-4.25, -0.26, 16.63], [-4.25, -2.05, 17.15], [-5.67, -4.99, 17.15], [-4.25, -3.84, 17.67], [-5.67, -5.46, 18.99], [-5.67, -1.37, 19.51], [-4.25, -4.31, 19.51], [-5.67, -3.16, 20.02], [-4.25, -4.76, 21.37], [-4.25, -0.66, 21.84], [-5.67, -3.62, 21.87], [-4.25, -2.45, 22.32], [-5.67, -4.0, 23.8], [-5.67, -5.81, 24.23], [-4.25, -2.72, 24.16], [-5.67, -1.72, 24.68], [-1.42, -3.06, 7.23], [-1.42, -4.85, 7.72], [-2.83, -2.09, 7.8], [-1.42, -0.79, 8.14], [-2.84, -2.34, 9.63], [-2.83, -4.13, 10.1], [-1.42, -1.17, 10.07], [-2.83, -0.03, 10.58], [-1.42, -1.63, 11.93], [-1.42, -3.42, 12.44], [-2.83, -0.47, 12.44], [-1.42, -5.2, 12.96], [-2.83, -0.94, 14.28], [-2.83, -2.73, 14.79], [-1.42, -5.67, 14.79], [-2.83, -4.52, 15.31], [-1.42, -0.26, 16.63], [-1.42, -2.05, 17.15], [-2.83, -4.99, 17.15], [-1.42, -3.84, 17.67], [-2.83, -5.46, 18.99], [-2.83, -1.37, 19.51], [-1.42, -4.31, 19.51], [-2.84, -3.16, 20.02], [-1.42, -4.76, 21.37], [-1.42, -0.66, 21.84], [-2.84, -3.62, 21.87], [-1.42, -2.45, 22.31], [-2.83, -4.0, 23.8], [-2.84, -5.81, 24.22], [-1.42, -2.71, 24.13], [-2.84, -1.72, 24.68], [-4.25, -8.94, 7.23], [-4.25, -10.73, 7.72], [-5.67, -7.97, 7.8], [-4.25, -6.67, 8.14], [-5.67, -8.22, 9.63], [-5.67, -10.01, 10.1], [-4.25, -7.05, 10.07], [-5.67, -5.91, 10.58], [-4.25, -7.51, 11.93], [-4.25, -9.3, 12.44], [-5.67, -6.36, 12.44], [-4.25, -11.08, 12.96], [-5.67, -6.82, 14.28], [-5.67, -8.61, 14.79], [-4.25, -11.55, 14.79], [-5.67, -10.4, 15.31], [-4.25, -6.14, 16.63], [-4.25, -7.93, 17.15], [-5.67, -10.87, 17.15], [-4.25, -9.72, 17.67], [-5.67, -11.34, 18.99], [-5.67, -7.25, 19.51], [-4.25, -10.19, 19.51], [-5.67, -9.04, 20.02], [-4.25, -10.64, 21.37], [-4.25, -6.54, 21.84], [-5.67, -9.5, 21.87], [-4.25, -8.33, 22.32], [-5.67, -9.88, 23.8], [-5.67, -11.69, 24.22], [-4.25, -8.6, 24.15], [-5.67, -7.6, 24.68], [-7.09, -8.94, 7.23], [-7.09, -10.73, 7.72], [-2.83, -7.97, 7.8], [-7.09, -6.67, 8.14], [-2.84, -8.22, 9.63], [-2.83, -10.01, 10.1], [-7.09, -7.05, 10.07], [-2.83, -5.91, 10.58], [-7.09, -7.51, 11.93], [-7.09, -9.3, 12.44], [-2.83, -6.36, 12.44], [-7.09, -11.08, 12.96], [-2.83, -6.82, 14.28], [-2.83, -8.61, 14.79], [-7.09, -11.55, 14.79], [-2.83, -10.4, 15.31], [-7.09, -6.14, 16.63], [-7.09, -7.93, 17.15], [-2.83, -10.87, 17.15], [-7.09, -9.72, 17.67], [-2.83, -11.34, 18.99], [-2.83, -7.25, 19.51], [-7.09, -10.19, 19.51], [-2.83, -9.04, 20.02], [-7.09, -10.64, 21.37], [-7.09, -6.54, 21.84], [-2.84, -9.5, 21.87], [-7.09, -8.33, 22.32], [-2.83, -9.88, 23.8], [-2.84, -11.69, 24.22], [-7.09, -8.58, 24.14], [-2.84, -7.6, 24.68], [-2.33, -3.01, 50.51], [-3.27, -1.33, 48.85], [-2.34, -3.01, 47.19], [-3.26, -1.33, 43.87], [-2.33, -3.01, 42.21], [-3.26, -1.33, 40.55], [-2.32, -3.01, 37.33], [-3.26, -1.33, 35.67], [-2.32, -3.01, 34.01], [-1.44, -1.32, 30.68], [-6.18, -3.0, 29.02], [-1.44, -1.31, 27.38], [-5.17, -4.69, 50.51], [-6.1, -3.01, 48.85], [-5.17, -4.69, 47.19], [-6.09, -3.01, 43.87], [-5.16, -4.69, 42.21], [-6.09, -3.01, 40.55], [-5.16, -4.69, 37.33], [-6.09, -3.01, 35.67], [-5.16, -4.69, 34.01], [-4.27, -3.01, 30.67], [-3.34, -4.69, 29.02], [-4.27, -3.01, 27.36], [-5.17, -8.05, 50.51], [-6.1, -6.37, 48.85], [-5.17, -8.05, 47.19], [-6.09, -6.38, 43.87], [-5.16, -8.05, 42.21], [-6.09, -6.38, 40.55], [-5.16, -8.05, 37.33], [-6.09, -6.37, 35.67], [-5.16, -8.05, 34.01], [-4.28, -6.36, 30.68], [-3.34, -8.04, 29.02], [-4.27, -6.36, 27.36], [-2.33, -6.37, 50.51], [-3.27, -4.69, 48.85], [-2.34, -6.37, 47.19], [-3.26, -4.7, 43.87], [-2.33, -6.37, 42.21], [-3.26, -4.7, 40.55], [-2.32, -6.37, 37.33], [-3.26, -4.69, 35.67], [-2.32, -6.37, 34.01], [-1.44, -4.68, 30.67], [-6.17, -6.36, 29.02], [-1.44, -4.68, 27.34], [-5.17, -11.41, 50.51], [-6.1, -9.73, 48.85], [-5.17, -11.41, 47.19], [-6.09, -9.74, 43.87], [-5.16, -11.42, 42.21], [-6.09, -9.74, 40.55], [-5.16, -11.41, 37.33], [-6.09, -9.73, 35.67], [-5.16, -11.41, 34.01], [-4.27, -9.72, 30.68], [-3.33, -11.4, 29.02], [-4.27, -9.72, 27.35], [-2.33, -9.73, 50.51], [-3.27, -8.05, 48.85], [-2.34, -9.73, 47.19], [-3.26, -8.06, 43.87], [-2.33, -9.73, 42.21], [-3.26, -8.06, 40.55], [-2.32, -9.73, 37.33], [-3.26, -8.05, 35.67], [-2.32, -9.73, 34.01], [-7.11, -8.04, 30.68], [-6.17, -9.73, 29.03], [-7.11, -8.06, 27.39], [-5.17, -1.33, 50.51], [-3.27, -11.41, 48.85], [-5.17, -1.33, 47.19], [-3.26, -11.42, 43.87], [-5.16, -1.33, 42.21], [-3.26, -11.42, 40.55], [-5.16, -1.33, 37.33], [-3.26, -11.41, 35.67], [-5.16, -1.33, 34.01], [-7.11, -11.41, 30.68], [-3.34, -1.32, 29.02], [-7.11, -11.41, 27.35]], "largest_force_eV_per_A": 0.01}, "notes_on_the_results": {"warnings": ["The joined cell has rearranged, moving an atom of W in WSe₂ by 1.8 Å, and another search could end elsewhere.", "Alone, the slab of WSe₂ has rearranged, moving an atom of W by 1.9 Å, much as in the joined cell. Its bare levels are that slab's, and the work is measured against it."]}, "run_times": ["structure search with the learned potential PET-MAD and D3 (212 atoms): 333 s on 16 vCPUs (AMD EPYC).", "r²SCAN+rVV10 potentials and edges of a bulk crystal in our DFT code, 2 runs (4 to 6 atoms): 5 to 6 s each on 16 vCPUs (AMD EPYC).", "HSE06 band edges of a bulk crystal in our DFT code, 2 runs (4 to 6 atoms): 6 to 15 s each on 16 vCPUs (AMD EPYC).", "r²SCAN+rVV10 relaxation of a slab in our DFT code, 3 runs (84 to 212 atoms): 102 to 965 s each on 16 vCPUs (AMD EPYC, Intel Xeon).", "r²SCAN+rVV10 single point of a slab in our DFT code, 3 runs (84 to 212 atoms): 114 to 406 s each on 16 vCPUs (AMD EPYC, Intel Xeon)."]}